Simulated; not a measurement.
{"material": "I4/mmm Bi₂O₂Te(103) on P6₃/mmc Li₃As(10-10)", "family": "junctions of semiconductors and insulators", "design": {"substrate": "Li3As", "film": "Bi2O2Te", "fit": 1}, "method": "One abrupt interface between two stoichiometric slabs in vacuum, at 0 K, with the film strained to the substrate. Indices are on the axes of each space group's standard setting. Each crystal was relaxed beforehand in r²SCAN+rVV10 in VASP. The learned potential PET-MAD ranked its faces and endings, and with D3 chose the arrangement, and but for magnetic metals and some other magnets set the film's thinning and inner displacements and each slab's far face, which DFT holds as they are. r²SCAN+rVV10 in our DFT code (PAW, 480 eV, dipole correction) relaxed up to 6 Å on each side of the interface, and the same atoms of each slab alone, for up to three pairs of endings. The values are those of the pair with the highest work of separation less the cost of its two cuts, which is the potential's less what the bare slabs gain in DFT. Band edges are those of the unstrained bulk crystals in HSE06, plus any spin–orbit shift, lined up by the atoms' potentials in each slab's middle, and followed to the interface along any field there. The spin–orbit shifts of Bi₂O₂Te are HSE06's own, on that build. They're how far the whole zone's edges move, against the mean potential, when the coupling is turned on. The spin–orbit shifts of Li₃As are from r²SCAN in VASP.", "check_against_measurements": {"summary": "The valence offsets were compared with published measurements on 103 pairs, whatever face was measured, and the conduction offsets on 40, many of them derived from measured gaps. They were 0.91 and 0.93 eV off (root mean square). Half of the valence offsets were within 0.38 eV, but 19 missed by over 1 eV, and the worst by 3.9 eV. Sorted afterwards, those with a face that is said to be made neutral by a partly filled plane, or with a warning of a field, did no better than predicting no change, and those with a gap of over 6 eV were about 1.2 eV off. The work and the dipole are unchecked. About a fifth of the library was added after this comparison: most of its magnets, ordered alloys and semimetals, every crystal of over 24 atoms, and those with Pr, Nd or a noble gas.", "properties": {"valence offset": {"bar": "missed, with a mean error in a change of 0.92 eV, against a bar of 0.35 and 1.76 for predicting no change", "least_change_taken_as_resolved": "0.95 eV"}, "conduction offset": {"bar": "missed, with a mean error in a change of 0.70 eV, against a bar of 0.35 and 1.42 for predicting no change", "least_change_taken_as_resolved": "0.95 eV"}}}, "known_limit": "Our DFT code often warns that a k-mesh, which is shifted off Γ, lacks the crystal's symmetry. For 107 bulk crystals with that warning, the HSE06 gaps were within 0.1 eV of VASP's. Its effect on the slabs is untested.", "warnings": ["Nothing tests how far the two crystals would react in time, or whether this interface could be grown. Other faces, endings or oxygen contents can give very different values."], "caution": "Some of these results are doubtful; see the notes after them.", "substrate": {"formula": "Li3As", "space_group": "P6_3/mmc", "lattice_lengths_A": [4.345, 4.345, 7.748], "face": "(10-10)", "cells_in_the_ending": 1, "outer_planes_before_relaxing": "Li, Li₂As at 1.3 Å, Li₂As at 2.5 Å (the cut goes through a plane of Li₂, and leaves it partly filled, with Li)", "on_the_relaxed_bare_face": "each element's outermost atom lies at a depth of 0.0 Å for Li and 1.2 Å for As", "hse06_gap_eV": 1.08, "r2scan_rvv10_gap_without_spin_orbit_coupling_eV": 0.99, "spin_orbit_coupling_included": true, "bare_ionisation_energy_eV": 3.25, "bare_electron_affinity_eV": 2.17}, "film": {"formula": "Bi2O2Te", "space_group": "I4/mmm", "lattice_lengths_A": [3.98, 3.98, 12.696], "face": "(103)", "cells_in_the_ending": 1, "outer_planes_before_relaxing": "O, Bi₂Te at 0.7 Å, O at 1.4 Å, O at 2.9 Å", "on_the_relaxed_bare_face": "each element's outermost atom lies at a depth of 0.0 Å for O, 0.6 Å for Bi and 0.7 Å for Te", "note": "The lattice lengths are the unstrained crystal's, and the bare levels the strained film's.", "hse06_gap_eV": 0.1, "r2scan_rvv10_gap_without_spin_orbit_coupling_eV": 0.18, "spin_orbit_coupling_included": true, "bare_ionisation_energy_eV": 4.73, "bare_electron_affinity_eV": 4.63}, "fit": "3 cells of Bi₂O₂Te(103) on 3 of Li₃As(10-10), with [3-1-1] along [1-21-3], in 101.0 Å² and 264 atoms; the film is strained by −0.4% and −2.5% in the plane and +1.6% along its normal", "values": {"valence_offset_eV": null, "conduction_offset_eV": null, "work_of_separation_J_per_m2": 0.86, "shortest_distance_across_A": 1.82, "interface_dipole_eV": null, "alignment": null}, "standard_errors": {"valence_offset_eV": null, "conduction_offset_eV": null, "interface_dipole_eV": null}, "definitions": {"valence_offset_eV": "The film's valence edge less the substrate's.", "conduction_offset_eV": "The film's conduction edge less the substrate's.", "work_of_separation_J_per_m2": "The energy to part the interface into two relaxed slabs, with the film still strained.", "shortest_distance_across_A": "The shortest distance between an atom of the substrate and one of the film.", "interface_dipole_eV": "How far joining raises the film's levels against the substrate's, from where a common vacuum level puts them.", "standard_errors": "Rough allowances for tied endings, a field in a slab, charge in r²SCAN's bands or a semimetal's gap on the k-mesh. They aren't statistical, and leave out the method's own error."}, "search": ["the learned potential PET-MAD, with D3's dispersion, relaxed 32 placings, and has a work of separation of 0.99 J/m² for this one", "Li₃As ends, before relaxing and in one cell of its face, in Li, Li₂As at 1.3 Å, Li₂As at 2.5 Å (the cut goes through a plane of Li₂, and leaves it partly filled, with Li)", "Bi₂O₂Te ends, before relaxing and in one cell of its face, in O, Bi₂Te at 0.7 Å, O at 1.4 Å, O at 2.9 Å"], "other_endings": [], "bonding": "shortest distance across 1.82 Å (O–Li, the film's atom first); contacts within 1.17 times their covalent radii and 0.7 Å of both atoms' shortest: O–Li 5.0 per nm² at 1.82–2.00 Å, Te–Li 3.0 per nm² at 2.58–3.05 Å, Bi–As 2.0 per nm² at 2.78–2.86 Å, Bi–Li 1.0 per nm² at 3.16 Å", "structure": {"cell_A": [[4.345, 7.748, 0.0], [-8.69, 7.748, 0.0], [0.0, 0.0, 60.48]], "symbols": "Li Li Li As Li Li As Li Li Li Li As Li Li As Li Li Li Li As Li Li As Li Li Li Li As Li Li As Li Li Li Li As Li Li As Li Li Li Li As Li Li As Li Li Li Li As Li Li As Li Li Li Li As Li Li As Li Li Li Li As Li Li As Li Li Li Li As Li Li As Li Li Li Li As Li Li As Li Li Li Li As Li Li As Li Li Li Li As Li Li As Li Li Li Li As Li Li As Li Li Li Li As Li Li As Li Li Li Li As Li Li As Li Li Li Li As Li Li As Li Li Li Li As Li Li As Li O Bi Te Bi O O Bi Te Bi O O Bi Te Bi O O Bi Te Bi O O Bi Te Bi O O Bi Te Bi O O Bi Te Bi O O Bi Te Bi O O Bi Te Bi O O Bi Te Bi O O Bi Te Bi O O Bi Te Bi O O Bi Te Bi O O Bi Te Bi O O Bi Te Bi O O Bi Te Bi O O Bi Te Bi O O Bi Te Bi O O Bi Te Bi O O Bi Te Bi O O Bi Te Bi O O Bi Te Bi O O Bi Te Bi O O Bi Te Bi O", "substrate_atoms": 144, "positions_from_the_learned_potential_A": [[-4.34, 5.81, 7.55], [-2.17, 11.04, 8.85], [-2.17, 8.32, 8.85], [-6.51, 5.81, 8.79], [-4.35, 12.28, 10.01], [-4.34, 14.83, 10.01], [-4.34, 9.68, 9.87], [-2.17, 13.55, 11.27], [-2.17, 9.68, 11.22], [-0.0, 10.97, 12.48], [-0.0, 8.4, 12.48], [-4.34, 5.81, 12.5], [-2.17, 12.27, 13.72], [-6.52, 7.1, 13.72], [-2.17, 9.68, 13.72], [-4.34, 5.81, 14.97], [-0.0, 9.68, 14.97], [-2.17, 10.97, 16.23], [-2.17, 8.4, 16.23], [-2.17, 13.56, 16.23], [-4.34, 12.27, 17.48], [-4.34, 14.84, 17.48], [-4.34, 9.68, 17.48], [-2.17, 13.56, 18.74], [-2.17, 9.68, 18.74], [-0.0, 10.97, 19.99], [-0.0, 8.4, 19.99], [-4.34, 5.81, 19.99], [-2.17, 12.27, 21.25], [-6.52, 7.1, 21.25], [-2.17, 9.68, 21.25], [-4.34, 5.81, 22.5], [-0.0, 9.68, 22.5], [-2.17, 10.97, 23.75], [-2.17, 8.4, 23.75], [-2.17, 13.56, 23.75], [-4.34, 12.32, 24.96], [-4.32, 14.83, 25.04], [-4.35, 9.69, 24.96], [-2.13, 13.37, 26.32], [-2.21, 9.91, 26.26], [-0.11, 10.99, 27.96], [-0.01, 8.38, 27.18], [-4.32, 5.8, 27.51], [-3.04, 11.86, 29.13], [-6.45, 7.1, 28.58], [-2.06, 9.39, 28.68], [-4.53, 9.76, 29.8], [-4.34, 13.56, 7.55], [-6.52, 11.04, 8.85], [-6.51, 8.32, 8.85], [2.18, 5.81, 8.79], [-0.0, 4.53, 10.01], [0.0, 7.09, 10.01], [0.0, 1.93, 9.87], [2.17, 5.81, 11.27], [-6.52, 9.68, 11.22], [-4.35, 10.97, 12.48], [-4.35, 8.4, 12.48], [-4.34, 13.56, 12.5], [2.17, 4.53, 13.72], [2.17, 7.1, 13.72], [-6.52, 9.68, 13.72], [-4.34, 13.56, 14.97], [-4.34, 9.68, 14.97], [-6.52, 10.97, 16.23], [-6.52, 8.4, 16.23], [2.17, 5.81, 16.23], [0.0, 4.53, 17.48], [0.0, 7.1, 17.48], [0.0, 1.94, 17.48], [2.17, 5.81, 18.74], [-6.52, 9.68, 18.74], [-4.34, 10.97, 19.99], [-4.34, 8.4, 19.99], [-4.34, 13.56, 19.99], [2.17, 4.53, 21.25], [2.17, 7.1, 21.25], [-6.52, 9.68, 21.25], [-4.34, 13.56, 22.5], [-4.34, 9.68, 22.5], [-6.52, 10.97, 23.75], [-6.52, 8.4, 23.75], [2.17, 5.81, 23.75], [-0.01, 4.56, 24.92], [0.01, 7.08, 24.9], [-0.04, 1.95, 24.95], [2.16, 5.91, 26.44], [-6.55, 9.32, 26.1], [-4.94, 11.13, 27.23], [-4.3, 8.43, 27.45], [-4.26, 13.58, 27.53], [1.67, 4.46, 29.45], [2.71, 6.75, 29.19], [-6.58, 9.69, 28.47], [-0.01, 2.19, 29.58], [0.01, 5.81, 7.55], [-2.17, 3.29, 8.85], [2.18, 8.32, 8.85], [-2.17, 5.81, 8.79], [-4.35, 4.53, 10.01], [-4.34, 7.09, 10.01], [0.0, 9.68, 9.87], [-2.17, 5.81, 11.27], [2.17, 9.68, 11.22], [-0.0, 3.22, 12.48], [-0.0, 0.65, 12.48], [0.0, 5.81, 12.5], [-2.17, 4.53, 13.72], [-2.17, 7.1, 13.72], [-2.17, 1.94, 13.72], [-0.0, 5.81, 14.97], [-0.0, 1.94, 14.97], [-2.17, 3.22, 16.23], [2.17, 8.4, 16.23], [-2.17, 5.81, 16.23], [-4.34, 4.53, 17.48], [-4.34, 7.1, 17.48], [0.0, 9.68, 17.48], [-2.17, 5.81, 18.74], [2.17, 9.68, 18.74], [-0.0, 3.22, 19.99], [-0.0, 0.65, 19.99], [-0.0, 5.81, 19.99], [-2.17, 4.53, 21.25], [-2.17, 7.1, 21.25], [-2.17, 1.94, 21.25], [-0.0, 5.81, 22.5], [-0.0, 1.94, 22.5], [-2.17, 3.22, 23.75], [2.17, 8.4, 23.75], [-2.17, 5.81, 23.75], [-4.3, 4.5, 25.11], [-4.36, 7.06, 25.02], [-0.03, 9.68, 24.97], [-2.13, 5.87, 26.31], [-2.2, 2.18, 26.26], [0.39, 3.33, 27.19], [-0.06, 0.64, 27.45], [-0.03, 5.8, 27.7], [-2.03, 4.38, 28.77], [-2.44, 6.88, 28.82], [2.1, 9.42, 28.7], [0.04, 7.91, 29.41], [-3.97, 4.23, 52.93], [-1.09, 10.34, 52.36], [-1.42, 7.05, 52.26], [-1.95, 3.59, 52.12], [0.96, 9.71, 51.54], [-1.35, 10.04, 50.15], [-2.89, 8.34, 49.66], [-3.28, 4.98, 49.43], [0.66, 9.38, 49.2], [-0.8, 7.75, 48.66], [-3.21, 7.96, 47.25], [-1.8, 3.7, 46.6], [-0.76, 10.69, 46.49], [-1.16, 7.37, 46.39], [-2.65, 5.68, 45.74], [-2.13, 3.36, 44.3], [0.73, 9.42, 43.66], [-2.58, 8.67, 43.55], [-2.97, 5.35, 43.44], [-0.12, 11.4, 42.8], [0.41, 9.09, 41.36], [-1.08, 7.4, 40.71], [-1.49, 4.07, 40.61], [-0.44, 11.08, 40.5], [-1.93, 9.38, 39.85], [-1.41, 7.07, 38.42], [-2.9, 5.38, 37.77], [1.04, 9.8, 37.66], [-2.25, 9.06, 37.55], [-3.75, 7.36, 36.91], [-3.27, 5.04, 35.48], [-0.42, 11.04, 34.69], [-0.79, 7.78, 34.71], [-1.25, 4.39, 34.65], [-2.69, 2.73, 34.06], [-0.76, 10.79, 32.35], [-2.1, 9.22, 31.44], [-2.6, 5.58, 31.4], [1.49, 10.0, 31.44], [-0.04, 8.26, 31.18], [-6.86, 6.81, 52.93], [-3.99, 12.92, 52.36], [-4.32, 9.63, 52.26], [-4.84, 6.17, 52.12], [-1.94, 12.3, 51.54], [-4.25, 12.62, 50.15], [-5.78, 10.92, 49.66], [-6.17, 7.57, 49.43], [-2.24, 11.96, 49.2], [-3.7, 10.33, 48.66], [-6.11, 10.54, 47.25], [-4.7, 6.28, 46.6], [-3.66, 13.27, 46.49], [-4.05, 9.95, 46.39], [-5.55, 8.26, 45.74], [-5.02, 5.94, 44.3], [-2.17, 12.01, 43.66], [-5.47, 11.25, 43.55], [-5.86, 7.93, 43.44], [-3.02, 13.99, 42.8], [-2.49, 11.67, 41.36], [-3.98, 9.99, 40.71], [-4.39, 6.65, 40.61], [-3.33, 13.66, 40.5], [-4.83, 11.97, 39.85], [-4.3, 9.65, 38.42], [-5.79, 7.97, 37.77], [-1.86, 12.38, 37.66], [-5.14, 11.64, 37.55], [-6.64, 9.95, 36.91], [-6.08, 7.6, 35.48], [-3.24, 13.68, 34.84], [-3.7, 10.36, 34.67], [-4.02, 7.06, 34.64], [-5.52, 5.34, 33.84], [-3.69, 13.4, 32.56], [-5.1, 11.85, 32.04], [-5.54, 8.18, 31.83], [-5.51, 5.17, 31.63], [-3.6, 11.12, 30.76], [-1.07, 1.65, 52.93], [1.81, 7.75, 52.36], [1.47, 4.47, 52.26], [-7.74, 8.75, 52.12], [3.86, 7.13, 51.54], [1.55, 7.46, 50.15], [0.01, 5.76, 49.66], [-0.38, 2.4, 49.43], [3.56, 6.8, 49.2], [2.09, 5.16, 48.66], [-0.31, 5.38, 47.25], [-7.6, 8.86, 46.6], [2.13, 8.11, 46.49], [1.74, 4.79, 46.39], [0.24, 3.09, 45.74], [-7.92, 8.52, 44.3], [3.62, 6.84, 43.66], [0.32, 6.09, 43.55], [-0.07, 2.77, 43.44], [2.78, 8.82, 42.8], [3.3, 6.5, 41.36], [1.81, 4.82, 40.71], [-7.29, 9.23, 40.61], [2.46, 8.5, 40.5], [0.96, 6.8, 39.85], [1.49, 4.48, 38.42], [0.0, 2.8, 37.77], [3.94, 7.21, 37.66], [0.65, 6.48, 37.55], [-0.85, 4.78, 36.91], [-0.33, 2.46, 35.49], [2.5, 8.56, 34.9], [2.11, 5.21, 34.8], [-6.92, 9.62, 34.65], [-8.4, 7.94, 33.99], [2.29, 8.06, 32.58], [0.81, 6.47, 32.18], [0.2, 3.09, 31.96], [-8.56, 7.71, 31.79], [2.47, 5.7, 30.8]], "relaxed_positions_A": [[-4.34, 5.81, 7.55], [-2.17, 11.04, 8.85], [-2.17, 8.32, 8.85], [-6.51, 5.81, 8.79], [-4.35, 12.28, 10.01], [-4.34, 14.83, 10.01], [-4.34, 9.68, 9.87], [-2.17, 13.55, 11.27], [-2.17, 9.68, 11.22], [-0.0, 10.97, 12.48], [-0.0, 8.4, 12.48], [-4.34, 5.81, 12.5], [-2.17, 12.27, 13.72], [-6.52, 7.1, 13.72], [-2.17, 9.68, 13.72], [-4.34, 5.81, 14.97], [0.0, 9.68, 14.97], [-2.17, 10.97, 16.23], [-2.17, 8.4, 16.23], [-2.17, 13.56, 16.23], [-4.34, 12.27, 17.48], [-4.34, 14.84, 17.48], [-4.34, 9.68, 17.48], [-2.17, 13.56, 18.74], [-2.17, 9.68, 18.74], [0.0, 10.97, 19.99], [0.0, 8.4, 19.99], [-4.34, 5.81, 19.99], [-2.17, 12.27, 21.25], [-6.52, 7.1, 21.25], [-2.17, 9.68, 21.25], [-4.34, 5.81, 22.5], [0.0, 9.68, 22.5], [-2.17, 10.97, 23.75], [-2.17, 8.4, 23.75], [-2.17, 13.56, 23.75], [-4.34, 12.32, 24.95], [-4.32, 14.83, 25.04], [-4.35, 9.69, 24.98], [-2.14, 13.36, 26.31], [-2.21, 9.9, 26.26], [-0.12, 10.96, 27.99], [-0.04, 8.35, 27.18], [-4.36, 5.76, 27.58], [-2.99, 11.87, 29.15], [-6.48, 7.08, 28.56], [-2.09, 9.38, 28.72], [-4.5, 9.76, 29.85], [-4.34, 13.56, 7.55], [-6.52, 11.04, 8.85], [-6.51, 8.32, 8.85], [2.18, 5.81, 8.79], [-0.0, 4.53, 10.01], [0.0, 7.09, 10.01], [0.0, 1.93, 9.87], [2.17, 5.81, 11.27], [-6.52, 9.68, 11.22], [-4.35, 10.97, 12.48], [-4.35, 8.4, 12.48], [-4.34, 13.56, 12.5], [2.17, 4.53, 13.72], [2.17, 7.1, 13.72], [-6.52, 9.68, 13.72], [-4.34, 13.56, 14.97], [-4.34, 9.68, 14.97], [-6.52, 10.97, 16.23], [-6.52, 8.4, 16.23], [2.17, 5.81, 16.23], [0.0, 4.53, 17.48], [0.0, 7.1, 17.48], [0.0, 1.94, 17.48], [2.17, 5.81, 18.74], [-6.52, 9.68, 18.74], [-4.34, 10.97, 19.99], [-4.34, 8.4, 19.99], [-4.34, 13.56, 19.99], [2.17, 4.53, 21.25], [2.17, 7.1, 21.25], [-6.52, 9.68, 21.25], [-4.34, 13.56, 22.5], [-4.34, 9.68, 22.5], [-6.52, 10.97, 23.75], [-6.52, 8.4, 23.75], [2.17, 5.81, 23.75], [-0.02, 4.56, 24.93], [0.01, 7.07, 24.88], [-0.05, 1.95, 24.97], [2.15, 5.9, 26.44], [-6.55, 9.35, 26.11], [-4.89, 11.1, 27.25], [-4.33, 8.41, 27.46], [-4.27, 13.56, 27.53], [1.76, 4.51, 29.38], [2.72, 6.79, 29.21], [-6.57, 9.7, 28.5], [0.0, 2.24, 29.61], [0.01, 5.81, 7.55], [-2.17, 3.29, 8.85], [2.18, 8.32, 8.85], [-2.17, 5.81, 8.79], [-4.35, 4.53, 10.01], [-4.34, 7.09, 10.01], [0.0, 9.68, 9.87], [-2.17, 5.81, 11.27], [2.17, 9.68, 11.22], [-0.0, 3.22, 12.48], [-0.0, 0.65, 12.48], [0.0, 5.81, 12.5], [-2.17, 4.53, 13.72], [-2.17, 7.1, 13.72], [-2.17, 1.94, 13.72], [0.0, 5.81, 14.97], [0.0, 1.94, 14.97], [-2.17, 3.22, 16.23], [2.17, 8.4, 16.23], [-2.17, 5.81, 16.23], [-4.34, 4.53, 17.48], [-4.34, 7.1, 17.48], [0.0, 9.68, 17.48], [-2.17, 5.81, 18.74], [2.17, 9.68, 18.74], [0.0, 3.22, 19.99], [0.0, 0.65, 19.99], [0.0, 5.81, 19.99], [-2.17, 4.53, 21.25], [-2.17, 7.1, 21.25], [-2.17, 1.94, 21.25], [0.0, 5.81, 22.5], [0.0, 1.94, 22.5], [-2.17, 3.22, 23.75], [2.17, 8.4, 23.75], [-2.17, 5.81, 23.75], [-4.29, 4.49, 25.13], [-4.37, 7.05, 25.02], [-0.02, 9.66, 24.98], [-2.15, 5.89, 26.34], [-2.2, 2.15, 26.27], [0.37, 3.32, 27.21], [-0.04, 0.65, 27.46], [-0.03, 5.8, 27.72], [-2.04, 4.39, 28.77], [-2.48, 6.88, 28.89], [2.1, 9.46, 28.76], [0.04, 7.93, 29.44], [-3.97, 4.23, 53.0], [-1.09, 10.33, 52.43], [-1.43, 7.05, 52.33], [-1.95, 3.58, 52.19], [0.95, 9.71, 51.61], [-1.35, 10.04, 50.22], [-2.89, 8.34, 49.72], [-3.28, 4.98, 49.5], [0.65, 9.38, 49.27], [-0.81, 7.74, 48.72], [-3.22, 7.96, 47.32], [-1.81, 3.69, 46.67], [-0.77, 10.69, 46.56], [-1.16, 7.37, 46.46], [-2.66, 5.67, 45.81], [-2.13, 3.36, 44.37], [0.72, 9.42, 43.73], [-2.58, 8.67, 43.62], [-2.97, 5.35, 43.51], [-0.13, 11.4, 42.86], [0.4, 9.09, 41.43], [-1.09, 7.4, 40.78], [-1.5, 4.06, 40.67], [-0.44, 11.08, 40.57], [-1.94, 9.38, 39.92], [-1.41, 7.06, 38.48], [-2.9, 5.38, 37.84], [1.03, 9.79, 37.73], [-2.25, 9.06, 37.62], [-3.75, 7.36, 36.98], [-3.27, 5.03, 35.54], [-0.39, 11.07, 34.75], [-0.78, 7.78, 34.76], [-1.24, 4.4, 34.71], [-2.68, 2.74, 34.12], [-0.75, 10.81, 32.39], [-2.07, 9.25, 31.5], [-2.62, 5.59, 31.51], [1.52, 10.06, 31.49], [-0.03, 8.28, 31.23], [-6.87, 6.81, 53.0], [-3.99, 12.92, 52.43], [-4.33, 9.63, 52.33], [-4.85, 6.17, 52.19], [-1.94, 12.3, 51.61], [-4.25, 12.62, 50.22], [-5.79, 10.92, 49.72], [-6.18, 7.56, 49.5], [-2.24, 11.96, 49.27], [-3.71, 10.33, 48.72], [-6.11, 10.54, 47.32], [-4.71, 6.28, 46.67], [-3.67, 13.27, 46.56], [-4.06, 9.95, 46.46], [-5.56, 8.26, 45.81], [-5.03, 5.94, 44.37], [-2.17, 12.0, 43.73], [-5.48, 11.25, 43.62], [-5.87, 7.93, 43.51], [-3.02, 13.98, 42.86], [-2.5, 11.67, 41.43], [-3.99, 9.98, 40.78], [-4.39, 6.65, 40.67], [-3.34, 13.66, 40.57], [-4.84, 11.96, 39.92], [-4.31, 9.65, 38.48], [-5.8, 7.96, 37.84], [-1.86, 12.38, 37.73], [-5.15, 11.64, 37.62], [-6.65, 9.94, 36.98], [-6.07, 7.61, 35.54], [-3.23, 13.69, 34.86], [-3.7, 10.34, 34.76], [-4.01, 7.09, 34.69], [-5.53, 5.35, 33.88], [-3.68, 13.41, 32.61], [-5.08, 11.88, 32.04], [-5.52, 8.21, 31.96], [-5.54, 5.19, 31.68], [-3.56, 11.14, 30.8], [-1.08, 1.64, 53.0], [1.8, 7.75, 52.43], [1.47, 4.47, 52.33], [-7.74, 8.75, 52.19], [3.85, 7.13, 51.61], [1.54, 7.45, 50.22], [0.01, 5.75, 49.72], [-0.39, 2.4, 49.5], [3.55, 6.79, 49.27], [2.09, 5.16, 48.72], [-0.32, 5.38, 47.32], [-7.6, 8.86, 46.67], [2.13, 8.1, 46.56], [1.74, 4.79, 46.46], [0.24, 3.09, 45.81], [-7.92, 8.52, 44.37], [3.62, 6.84, 43.73], [0.32, 6.08, 43.62], [-0.08, 2.77, 43.51], [2.77, 8.82, 42.86], [3.3, 6.5, 41.43], [1.81, 4.82, 40.78], [-7.29, 9.23, 40.67], [2.46, 8.49, 40.57], [0.96, 6.8, 39.92], [1.49, 4.48, 38.48], [-0.01, 2.8, 37.84], [3.93, 7.21, 37.73], [0.64, 6.47, 37.62], [-0.85, 4.78, 36.98], [-0.32, 2.47, 35.57], [2.52, 8.57, 34.94], [2.12, 5.2, 34.87], [-6.9, 9.64, 34.72], [-8.4, 7.93, 34.04], [2.31, 8.06, 32.64], [0.84, 6.51, 32.2], [0.18, 3.08, 32.05], [-8.53, 7.75, 31.84], [2.47, 5.71, 30.81]], "largest_force_eV_per_A": 0.063}, "notes_on_the_results": {"warnings": ["Li₃As's bare levels, and so the dipole, are those of its partly filled plane, and may be far from a real surface's. So may the line-up, where the crystals hardly bond.", "Spin–orbit coupling may close or invert Bi₂O₂Te's gap, so its edges may be out by a few tenths of an eV.", "The joined cell has rearranged, moving an atom of Li in Li₃As by 1.9 Å, and another search could end elsewhere.", "The comparison with measurements had no search of the whole zone, and took every spin–orbit shift from r²SCAN, so it doesn't test how the edges of Bi₂O₂Te are found here."], "why_null": "Values of valence_offset_eV, conduction_offset_eV, interface_dipole_eV and alignment that aren't known to be sound are left out."}, "run_times": ["structure search with the learned potential PET-MAD and D3 (264 atoms): 802 s on 16 vCPUs (AMD EPYC).", "r²SCAN+rVV10 potentials and edges of a bulk crystal in our DFT code, 2 runs (5 to 8 atoms): 4 to 5 s each on 16 vCPUs (AMD EPYC, Intel Xeon).", "HSE06 band edges of a bulk crystal in our DFT code, 2 runs (5 to 8 atoms): 6 s each on 16 vCPUs (AMD EPYC).", "r²SCAN+rVV10 relaxation of a slab in our DFT code, 3 runs (120 to 264 atoms): 93 to 1,434 s each on 16 vCPUs (Intel Xeon).", "r²SCAN+rVV10 single point of a slab in our DFT code, 3 runs (120 to 264 atoms): 86 to 572 s each on 16 vCPUs (AMD EPYC, Intel Xeon).", "HSE06 band edges of Li₃As, at listed points and over the zone, in our DFT code (8 atoms): 7 s on 16 vCPUs (AMD EPYC).", "HSE06 band edges of Bi₂O₂Te, at listed points and over the zone, in our DFT code (5 atoms): 12 s on 16 vCPUs (AMD EPYC).", "HSE06 band edges of Bi₂O₂Te over the zone, without and with spin–orbit coupling, each started from r²SCAN, in our DFT code (5 atoms): 234 s on 16 vCPUs (Intel Xeon)."]}